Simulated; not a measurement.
{"series": "Adsorption of the dimethylaminosilanes on TiN(111), with a full layer of O in the places of the next N, and H on one O in three", "what_changes": "the number of amino groups", "about": "These values are gathered from the members' own records, and the series may have further members that aren't given here. A pair of members is compared in the methods that have both. The methods disagree on it if two put it in opposite orders, each by more than any stated margin, and it's otherwise too close to tell if one is within that margin. Signs are counted likewise. A percentage is null where the mean size is within the margin. Agreement between methods doesn't show that they're right.", "quantities": [{"quantity": "adsorption energy, in eV", "methods_and_checks": ["Plane-wave PAW DFT, with one adsorbate in a periodic slab's cell. A learned potential proposed the poses, r²SCAN+rVV10 relaxed the best, and the other functionals took its lowest structure, which they relaxed again on metals and left as it was elsewhere, so another form may be lower in them. Each value is for the lowest structure found in which the adsorbate stays whole, counted from the clean slab and the free adsorbate, and is negative for binding. A member that reacted in every start, or in effect in its lowest structure, is missing. Reactions weren't searched for and no barrier was calculated, so a member with no remark on a lower product may be only metastable too. Members can also differ in their cell, as each one's coverage shows, and unlike surfaces in their slab's thickness and in how fully they're ended."], "members": [{"member": "SiH4", "note": "1.1 per nm²; no bond to the surface; its class is unchecked against measurements", "r²SCAN+rVV10": -0.31, "rev-vdW-DF2": -0.29, "vdW-DF2": -0.32}, {"member": "SiH3(NMe2)", "note": "1.1 per nm²; hydrogen-bonded; its class is unchecked against measurements", "r²SCAN+rVV10": -0.94, "rev-vdW-DF2": -0.9, "vdW-DF2": -0.81}, {"member": "SiH(NMe2)3", "note": "1.1 per nm²; hydrogen-bonded; its class is unchecked against measurements", "r²SCAN+rVV10": -1.13, "rev-vdW-DF2": -1.02, "vdW-DF2": -0.96}], "agreement": {"margin": 0.05, "all methods": {"on_each_member's_sign": {"agree": 3, "disagree": 0}, "on_each_pair's_order": {"agree": 3, "disagree": 0}}, "rev-vdW-DF2 against r²SCAN+rVV10": {"on_each_member's_sign": {"agree": 3, "disagree": 0}, "on_each_pair's_order": {"agree": 3, "disagree": 0}, "mean_difference": 0.0567, "mean_absolute_difference_as_percent_of_the_mean_size": 7.1, "mean_absolute_difference_in_changes_between_members_as_percent_of_their_mean_size": 11.0}, "vdW-DF2 against r²SCAN+rVV10": {"on_each_member's_sign": {"agree": 3, "disagree": 0}, "on_each_pair's_order": {"agree": 3, "disagree": 0}, "mean_difference": 0.0967, "mean_absolute_difference_as_percent_of_the_mean_size": 13.0, "mean_absolute_difference_in_changes_between_members_as_percent_of_their_mean_size": 22.0}}}]}